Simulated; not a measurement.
{"series": "Sn clusters on Cu(111)", "what_changes": "the number of atoms", "about": "These values are gathered from the members' own records, and the series may have further members that aren't given here. A pair of members is compared in the methods that have both. The methods disagree on it if two put it in opposite orders, each by more than any stated margin, and it's otherwise too close to tell if one is within that margin. Signs are counted likewise. A percentage is null where the mean size is within the margin. Agreement between methods doesn't show that they're right.", "quantities": [{"quantity": "binding of the last atom, against a lone adatom, in eV", "methods_and_checks": ["Slab DFT in our DFT code, on the lowest flat and heaped clusters that a search with learned potentials and DFT found. Each semilocal method relaxed those, and any hybrid's or VASP's values are single points. A positive binding is a gain. One that breaks or much stretches a bond of the slab counts as reacted, and is used only where no other was found, or where most clusters react. A cluster is heaped if an atom sits on top of others, or stands over 1.2 Å above one and clearly further from the slab, so an upright one counts. Any other is called flat, and can be tilted, puckered or even three-dimensional. Either may be a saddle. This method missed our own marks against measurements. In r²SCAN+rVV10, dimers' binding on metals had a median error of 47% (0.09 eV; always guessing the measured median gives 34%), too strong in 6 of 14, with the right sign in 10 of 11 changes over 0.1 eV. Lone atoms' binding, nearly all on metals, had a median error of 26% (0.53 eV; always guessing the measured median gives 15%), too strong in 21 of 26, with the right sign in 48 of 62 changes over 0.1 eV. Whether the flat cluster of six is the lower gave the observed wetting in 50 of 59 pairs, and wrongly said 'wets' in 9 and 'does not wet' in 0, while guessing that metals alone are wetted gets 50. No nitride, silica or passivated face was among these. The search can miss a form's lowest cluster, and the slab, its mesh or a sheet's cell can be too small. A search of twice the effort from another seed, on 25 random pairs whose surface mostly stays intact, ended over 0.1 eV lower for 8 of 129 structures and as much higher for 1 (by at most 1.2 eV, or 11% of that one's binding against free atoms). It found 6 forms that the first hadn't, and missed 3. With a denser mesh (and a metal one layer thicker) or a wider sheet, the binding per atom of 12 clusters of four against free atoms moved by at most 0.09 eV (2%). Heaped less flat moved by at most 0.11 eV (10% of its mean size), but for one case whose new search missed the lowest heap, by 2.0 eV."], "members": [{"member": "2 atoms", "note": "Its own record lists doubts.", "r²SCAN+rVV10": 0.35, "RPBE": 0.33, "PBEsol": 0.37}, {"member": "3 atoms", "note": "Its own record lists doubts.", "r²SCAN+rVV10": 0.49, "RPBE": 0.44, "PBEsol": 0.53}, {"member": "4 atoms", "note": "Its own record lists doubts.", "r²SCAN+rVV10": 0.58, "RPBE": 0.51, "PBEsol": 0.61}], "agreement": {"margin": 0.05, "all methods": {"on_each_member's_sign": {"agree": 3, "disagree": 0}, "on_each_pair's_order": {"agree": 3, "disagree": 0}}, "RPBE against r²SCAN+rVV10": {"on_each_member's_sign": {"agree": 3, "disagree": 0}, "on_each_pair's_order": {"agree": 3, "disagree": 0}, "mean_difference": -0.0467, "mean_absolute_difference_as_percent_of_the_mean_size": 9.9, "mean_absolute_difference_in_changes_between_members_as_percent_of_their_mean_size": 21.7}, "PBEsol against r²SCAN+rVV10": {"on_each_member's_sign": {"agree": 3, "disagree": 0}, "on_each_pair's_order": {"agree": 3, "disagree": 0}, "mean_difference": 0.03, "mean_absolute_difference_as_percent_of_the_mean_size": 6.3, "mean_absolute_difference_in_changes_between_members_as_percent_of_their_mean_size": 8.7}}}, {"quantity": "heaped less flat, for the whole cluster (positive if flat is lower), in eV", "methods_and_checks": ["Slab DFT in our DFT code, on the lowest flat and heaped clusters that a search with learned potentials and DFT found. Each semilocal method relaxed those, and any hybrid's or VASP's values are single points. A positive binding is a gain. One that breaks or much stretches a bond of the slab counts as reacted, and is used only where no other was found, or where most clusters react. A cluster is heaped if an atom sits on top of others, or stands over 1.2 Å above one and clearly further from the slab, so an upright one counts. Any other is called flat, and can be tilted, puckered or even three-dimensional. Either may be a saddle. This method missed our own marks against measurements. In r²SCAN+rVV10, dimers' binding on metals had a median error of 47% (0.09 eV; always guessing the measured median gives 34%), too strong in 6 of 14, with the right sign in 10 of 11 changes over 0.1 eV. Lone atoms' binding, nearly all on metals, had a median error of 26% (0.53 eV; always guessing the measured median gives 15%), too strong in 21 of 26, with the right sign in 48 of 62 changes over 0.1 eV. Whether the flat cluster of six is the lower gave the observed wetting in 50 of 59 pairs, and wrongly said 'wets' in 9 and 'does not wet' in 0, while guessing that metals alone are wetted gets 50. No nitride, silica or passivated face was among these. The search can miss a form's lowest cluster, and the slab, its mesh or a sheet's cell can be too small. A search of twice the effort from another seed, on 25 random pairs whose surface mostly stays intact, ended over 0.1 eV lower for 8 of 129 structures and as much higher for 1 (by at most 1.2 eV, or 11% of that one's binding against free atoms). It found 6 forms that the first hadn't, and missed 3. With a denser mesh (and a metal one layer thicker) or a wider sheet, the binding per atom of 12 clusters of four against free atoms moved by at most 0.09 eV (2%). Heaped less flat moved by at most 0.11 eV (10% of its mean size), but for one case whose new search missed the lowest heap, by 2.0 eV."], "members": [{"member": "3 atoms", "note": "Its own record lists doubts.", "r²SCAN+rVV10": 1.39, "RPBE": 1.06, "PBEsol": 1.38}, {"member": "4 atoms", "note": "Its own record lists doubts.", "r²SCAN+rVV10": 1.1, "RPBE": 0.79, "PBEsol": 1.07}], "agreement": {"margin": 0.05, "all methods": {"on_each_member's_sign": {"agree": 2, "disagree": 0}, "on_each_pair's_order": {"agree": 1, "disagree": 0}}, "RPBE against r²SCAN+rVV10": {"on_each_member's_sign": {"agree": 2, "disagree": 0}, "on_each_pair's_order": {"agree": 1, "disagree": 0}, "mean_difference": -0.32, "mean_absolute_difference_as_percent_of_the_mean_size": 25.7, "mean_absolute_difference_in_changes_between_members_as_percent_of_their_mean_size": 6.9}, "PBEsol against r²SCAN+rVV10": {"on_each_member's_sign": {"agree": 2, "disagree": 0}, "on_each_pair's_order": {"agree": 1, "disagree": 0}, "mean_difference": -0.02, "mean_absolute_difference_as_percent_of_the_mean_size": 1.6, "mean_absolute_difference_in_changes_between_members_as_percent_of_their_mean_size": 6.9}}}]}